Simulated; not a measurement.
{"film": "amorphous In–Ga–Zn oxide (In:Ga:Zn = 5:1:6)", "defect": "one added Cl", "series": "Added Cl atoms in amorphous In–Ga–Zn oxide (In:Ga:Zn = 5:1:6), from site to site", "method": "Plane-wave PAW DFT in our DFT code, at the one k-point (¼, ¼, ¼) and at the film's own fixed lattice. r²SCAN found the structures, with the middle of a smooth cutoff at 330 eV in the searches and then at 540 eV. HSE06, DD-PBE0 and HISS are single points at those structures, at 510 eV. DD-PBE0 has 1/ε∞ = 0.256 of exact exchange, by the film's calculated ε∞, and HISS is a double range-separated hybrid. An even number of electrons was relaxed without spin, and then tested for a lower magnetic state in r²SCAN, but not in the hybrids. \"HSE06, relaxed\" is no single point, but has each structure converged again in HSE06. At each charge DFT relaxed starting structures about the site. Where a first round of those gave a form of the wanted sort, with an even number of electrons, a learned potential proposed more. The lowest form of that sort was taken, which needn't be the lowest in the cell. Where hops were searched, it then settled, step by step, into any lower minimum that it reaches with its charge kept, either over less than 0.2 eV or, if that minimum is no hop away, by a way no higher than its lowest hop. The film wasn't annealed about it. Only the ion Cl⁻ was searched, between the film's atoms or in the place of an O that it pushes out. The first starts lay within about 3.5 Å of the chosen O, and were followed wherever they relaxed to. A hop moves the defect by over 1.5 Å, or changes which anions are bonded to each other. It keeps its charge all the way, and in r²SCAN has a barrier back of at least 0.15 eV. Ways on which the charge leaves for a band weren't aimed at, and don't count. A move of under 2.5 Å counts only if the ion both loses a metal and gains one. Changing places with an O was hardly searched. A hop may only cross the void that it's in, and leaving that can take several times as much, so the lowest doesn't show how mobile it is. A hop's barrier is r²SCAN's highest saddle over the start, with no zero-point energy or correction for images. Where it has several, those within 0.1 eV of that one were tested too, and some lower ones, as where its prefactor is large. Its rate adds the waiting time over any of them that lengthens the wait by a quarter or more in some method. An untested one may still be the slowest. A rate is along that one way, and counts no time in any minimum but the start. A hop's end may fall further. A single hop may be undone, so these aren't the activation energies of diffusion. Climbing-image nudged elastic bands (NEBs) ran towards the likeliest neighbouring minima. A saddle was sought at each hump, and any that converged was relaxed down both sides, until saddles, or NEBs with no hump, joined the two ends, or a few rounds had run. The lowest hops found are given, with each sort of end in turn. Rates are from harmonic transition-state theory with quantum modes and no thermal expansion, times Skodje and Truhlar's tunnelling factor for a parabolic barrier. A prefactor is one saddle's rate divided by exp(−barrier/kT), so it includes the zero-point energy, which the barrier leaves out. Every method's rate has r²SCAN's prefactor, in which any other mode within 15 cm⁻¹ of zero counts as 15. The modes are the whole cell's, at the lower cutoff. Structures and charges are r²SCAN's. A way that was still unjoined after a few rounds of NEBs was dropped, unless those put it under every joined hop, in which case more were run. In, Ga and Zn count as bonded to O, F or N within 2.65, 2.35 and 2.5 Å, and to Cl within 0.35 more. Two anions are bonded within 2.1 Å, or 2.3 with Cl. A metal's count of O leaves out an added O₂. Its bond to O is broken or made if it passes that length by 0.15 Å on both sides.", "film's_making": "The film is modelled by 7 cubic, periodic and stoichiometric cells of 162 atoms, with no surface and no hydrogen of their own. A learned potential cooled each from a melt, at 10 K/ps from 1,900 to 700 K, at no pressure. 1 more of this film's cells was dropped for beginning to crystallise. r²SCAN relaxed the cells to zero pressure, though a cube keeps a shear stress of about 1 GPa, and aged them: it put a vacancy (neutral, and +2) or a proton at each O, or a hydride beside each metal atom, relaxed, undid that and relaxed again, and kept any form that was over 0.04 eV lower with no O–O or metal–metal bond. A wider search can still find lower ones. A sputtered or ALD film isn't made so, and its structure may differ.", "known_errors": "At 14 sites of seven such defects in two compositions, r²SCAN's search was repeated with about twice the starts and paths. Two, of F and Cl in an O's place, found lower starts and hadn't ended. Of the others' 14 lowest barriers, eight stayed within 0.05 eV, and six fell, by 3 to 23%, so a lower hop is often missed. Converged again in cells four times as large, in r²SCAN at the lower cutoff, 13 barriers moved by 0.06 eV (root mean square; 4% of their mean), and one of them by about 20%. Another, which moves 26 atoms, didn't converge there. At the same structures, 94 r²SCAN barriers, none of them O₂'s, differed in VASP by 0.05 eV (root mean square; 4% of their mean), and the oxide ion's by 9%. Against the RPA at the same structures, 131 barriers of F, Cl, N₂ and the oxide ion differed by 8% in r²SCAN, 4% in HSE06, 5% in DD-PBE0 and 14% in HISS (root mean squares, over their mean of 1.3 eV). These defects' prefactors weren't tested, and nor was the harmonic approximation.", "lab_check": "We know of no measured barrier or rate that is surely this defect's, so these values are unchecked.", "cell": {"atoms": "In30 Ga6 Zn36 O90", "side_Å": 12.76, "film's_density_g/cm³": 6.14}, "site": "cell 2, site 145, an O that was chosen at random, apart from its cell's others", "charges": [{"charge": "−1", "start": {"it_is": "a chloride ion", "its_anions": [{"atom": "Cl", "its_metals_(and_how_many_O_each_has)": "Zn at 2.42 Å (4 O), Ga at 2.63 Å (4 O), Zn at 2.79 Å (4 O), In at 2.84 Å (5 O)", "Bader_charge_e": -0.7}]}, "search": "21 relaxations at neighbouring places, 37 NEBs and 16 saddles, some of which may be the same", "hops": [{"hop": "Cl moves to another place", "its_move_Å": 4.84, "its_metals": {"kept": "none", "lost": "InGaZn2", "gained": "GaZn"}, "saddles_on_the_way": 2, "film's_change": {"furthest_move": "Cl by 4.84 Å", "move_over_0.5_Å": "1 Cl, 6 O, 2 Zn and 1 In", "bonds_broken": "1 In–O and 4 Zn–O", "bonds_made": "2 In–O and 4 Zn–O"}, "saddle": {"its_unstable_mode_moves_most": "Cl", "its_anions": [{"atom": "Cl", "its_metals_(and_how_many_O_each_has)": "In at 2.52 Å (6 O), Zn at 2.55 Å (4 O), In at 2.59 Å (5 O)", "Bader_charge_e": -0.64}], "atoms_within_3.5_Å_of_the_moving_Cl_xyz": "Cl 0.00 0.00 0.00; In 0.47 2.43 -0.48; Zn 1.19 0.52 2.20; In -2.22 -0.20 -1.32; O 1.07 -1.54 1.97; O -1.82 -1.97 0.72; O 2.39 1.35 -0.97; O -0.20 -0.06 -2.91; O -1.87 1.92 -1.22; O 0.87 2.42 1.69; Ga -0.56 -2.46 1.93", "imaginary_wavenumber_cm⁻¹": 53}, "end": {"it_is": "a chloride ion", "its_anions": [{"atom": "Cl", "its_metals_(and_how_many_O_each_has)": "Zn at 2.33 Å (3 O), Ga at 2.59 Å (4 O)", "Bader_charge_e": -0.69}]}, "end_over_the_start_eV": {"r²SCAN": 1.07, "HSE06": 0.95, "DD-PBE0": 0.94, "HISS": 0.8, "HSE06, relaxed": 0.94}, "barrier_eV": {"r²SCAN": 1.81, "HSE06": 1.79, "DD-PBE0": 1.78, "HISS": 1.79, "HSE06, relaxed": 1.79}, "barrier's_range_across_methods": {"eV": 0.02, "percent_of_their_mean": 1}, "repeats": [{"method": "Exact exchange with RPA correlation in our DFT code, on r²SCAN's orbitals, with a screening cutoff of 200 eV and at the same k-point and structures. The program warns of so coarse a mesh, but in one InGaZnO₄ cell a 2×2×2 one moved a level and two barriers of vacancies or H by under 0.01 eV (about 1% of a barrier).", "barrier_eV": 1.79}], "zero-point_change_eV": 0.03, "rates": {"100 °C": {"prefactor_THz": 2.9, "log10_of_the_rate_per_second": {"r²SCAN": -11.9, "HSE06": -11.7, "DD-PBE0": -11.6, "HISS": -11.7, "HSE06, relaxed": -11.8}, "range_in_decades": 0.3}, "250 °C": {"prefactor_THz": 3.5, "log10_of_the_rate_per_second": {"r²SCAN": -4.9, "HSE06": -4.7, "DD-PBE0": -4.7, "HISS": -4.7, "HSE06, relaxed": -4.7}, "range_in_decades": 0.2}, "400 °C": {"prefactor_THz": 3.8, "log10_of_the_rate_per_second": {"r²SCAN": -0.9, "HSE06": -0.8, "DD-PBE0": -0.8, "HISS": -0.8, "HSE06, relaxed": -0.8}, "range_in_decades": 0.2}}}, {"hop": "Cl moves to another place", "its_move_Å": 2.49, "its_metals": {"kept": "none", "lost": "InGaZn2", "gained": "InGa"}, "saddles_on_the_way": 2, "at_the_highest": "a rearrangement on the way", "film's_change": {"furthest_move": "Cl by 2.49 Å", "move_over_0.5_Å": "1 Cl, 10 O, 6 Zn and 2 In", "bonds_broken": "5 In–O and 7 Zn–O", "bonds_made": "1 In–O and 8 Zn–O"}, "saddle": {"its_unstable_mode_moves_most": "In", "its_anions": [{"atom": "Cl", "its_metals_(and_how_many_O_each_has)": "Ga at 2.33 Å (4 O), In at 2.65 Å (5 O)", "Bader_charge_e": -0.68}], "moving_O's_metals": "Zn at 1.89 Å (5 O), Zn at 1.93 Å (4 O), Zn at 2.17 Å (4 O), Zn at 2.20 Å (5 O)", "atoms_within_3.5_Å_of_the_moving_O_xyz": "O 0.00 0.00 0.00; Zn 0.83 -0.17 1.69; Zn -0.89 1.67 -0.39; Zn -1.41 -1.52 0.63; Zn -0.19 -0.78 -2.04; O -0.99 1.03 -2.28; In 2.50 0.55 -1.22; O -1.38 -2.21 -1.21; O 1.36 1.97 1.60; O 1.84 -1.16 -2.04; O -0.32 -2.35 2.00; O -1.63 2.06 2.03; O -2.97 -0.69 1.42; O 2.41 -1.31 2.00", "imaginary_wavenumber_cm⁻¹": 64}, "end": {"it_is": "a chloride ion", "its_anions": [{"atom": "Cl", "its_metals_(and_how_many_O_each_has)": "Ga at 2.34 Å (4 O), In at 2.69 Å (5 O)", "Bader_charge_e": -0.68}]}, "end_over_the_start_eV": {"r²SCAN": 1.86, "HSE06": 1.67, "DD-PBE0": 1.66, "HISS": 1.44, "HSE06, relaxed": 1.67}, "barrier_eV": {"r²SCAN": 2.28, "HSE06": 2.16, "DD-PBE0": 2.15, "HISS": 2.04, "HSE06, relaxed": 2.15}, "barrier's_range_across_methods": {"eV": 0.24, "percent_of_their_mean": 11}, "zero-point_change_eV": 0.08, "rates": {"100 °C": {"prefactor_THz": 1.2, "log10_of_the_rate_per_second": {"r²SCAN": -18.7, "HSE06": -17.0, "DD-PBE0": -17.0, "HISS": -15.4, "HSE06, relaxed": -17.0}, "range_in_decades": 3.3}, "250 °C": {"prefactor_THz": 1.9, "log10_of_the_rate_per_second": {"r²SCAN": -9.7, "HSE06": -8.5, "DD-PBE0": -8.4, "HISS": -7.3, "HSE06, relaxed": -8.5}, "range_in_decades": 2.4}, "400 °C": {"prefactor_THz": 2.3, "log10_of_the_rate_per_second": {"r²SCAN": -4.7, "HSE06": -3.8, "DD-PBE0": -3.7, "HISS": -2.9, "HSE06, relaxed": -3.8}, "range_in_decades": 1.8}}, "notes": ["Much of the cell rearranges on the way, so its barrier and prefactor may depend strongly on the cell's size."]}], "barriers_of_the_other_hops_that_were_found,_in_r²SCAN_at_the_lower_cutoff_eV": [2.43, 2.48]}], "note_on_the_runs": "A run of rough relaxations has up to four, with the time of all and the steps of the longest.", "run_times": ["rough r²SCAN relaxations of a search, in our DFT code, 6 runs (163 atoms): 148 to 1,145 s each on 4 vCPUs (AMD EPYC, Intel Xeon).", "rough r²SCAN bands, with their saddles and descents, in our DFT code, 37 runs (163 atoms): 444 to 11,329 s each on 4 vCPUs (AMD EPYC, Intel Xeon).", "r²SCAN saddle search and single point, in our DFT code, 2 runs (163 atoms): 181 to 439 s each on 8 vCPUs (AMD EPYC, Intel Xeon).", "single points in HSE06, DD-PBE0, HISS, with the search for lower states, in our DFT code, 4 runs (163 atoms): 40 to 74 s each on one H100.", "HSE06 saddle search and single point, in our DFT code, 2 runs (163 atoms): 32 to 34 s each on one H100.", "r²SCAN relaxation and single point, in our DFT code, 2 runs (163 atoms): 143 to 379 s each on 8 vCPUs (AMD EPYC, Intel Xeon).", "HSE06 relaxation and single point, in our DFT code, 2 runs (163 atoms): 31 to 33 s each on one H100.", "the whole cell's rough r²SCAN force constants, by finite differences, in our DFT code, 3 runs (163 atoms): 191 to 250 s each on one H100.", "single point with r²SCAN, then the RPA, in our DFT code, 2 runs (163 atoms): 90 to 98 s each on one H100."]}